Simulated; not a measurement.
{"material": "I4₁/a SrWO₄(001) on F-43m AlP(100)", "family": "junctions of semiconductors and insulators", "design": {"substrate": "AlP", "film": "SrWO4", "fit": 1}, "method": "One abrupt interface between two stoichiometric slabs in vacuum, at 0 K, with the film strained to the substrate. Indices are on the axes of each space group's standard setting. Each crystal was relaxed beforehand in r²SCAN+rVV10 in VASP. The learned potential PET-MAD ranked its faces and endings, and with D3 chose the arrangement, and but for magnetic metals and some other magnets set the film's thinning and inner displacements and each slab's far face, which DFT holds as they are. r²SCAN+rVV10 in our DFT code (PAW, 480 eV, dipole correction) relaxed up to 6 Å on each side of the interface, and the same atoms of each slab alone, for up to three pairs of endings. The values are those of the pair with the highest work of separation less the cost of its two cuts, which is the potential's less what the bare slabs gain in DFT. Band edges are those of the unstrained bulk crystals in HSE06, plus any spin–orbit shift from r²SCAN in VASP, lined up by the atoms' potentials in each slab's middle, and followed to the interface along any field there.", "check_against_measurements": {"summary": "The valence offsets were compared with published measurements on 103 pairs, whatever face was measured, and the conduction offsets on 40, many of them derived from measured gaps. They were 0.91 and 0.93 eV off (root mean square). Half of the valence offsets were within 0.38 eV, but 19 missed by over 1 eV, and the worst by 3.9 eV. Sorted afterwards, those with a face that is said to be made neutral by a partly filled plane, or with a warning of a field, did no better than predicting no change, and those with a gap of over 6 eV were about 1.2 eV off. The work and the dipole are unchecked. About a fifth of the library was added after this comparison: most of its magnets, ordered alloys and semimetals, every crystal of over 24 atoms, and those with Pr, Nd or a noble gas.", "properties": {"valence offset": {"bar": "missed, with a mean error in a change of 0.92 eV, against a bar of 0.35 and 1.76 for predicting no change", "least_change_taken_as_resolved": "0.95 eV"}, "conduction offset": {"bar": "missed, with a mean error in a change of 0.70 eV, against a bar of 0.35 and 1.42 for predicting no change", "least_change_taken_as_resolved": "0.95 eV"}}}, "known_limit": "Our DFT code often warns that a k-mesh, which is shifted off Γ, lacks the crystal's symmetry. For 107 bulk crystals with that warning, the HSE06 gaps were within 0.1 eV of VASP's. Its effect on the slabs is untested.", "warnings": ["Nothing tests how far the two crystals would react in time, or whether this interface could be grown. Other faces, endings or oxygen contents can give very different values."], "caution": "Some of these results are doubtful; see the notes after them.", "substrate": {"formula": "AlP", "space_group": "F-43m", "lattice_lengths_A": [5.464, 5.464, 5.464], "face": "(100)", "cells_in_the_ending": 2, "outer_planes_before_relaxing": "Al, P₂ at 1.4 Å, Al₂ at 2.7 Å", "on_the_relaxed_bare_face": "each element's outermost atom lies at a depth of 0.0 Å for Al and 0.0 Å for P", "hse06_gap_eV": 2.27, "r2scan_rvv10_gap_without_spin_orbit_coupling_eV": 1.86, "spin_orbit_coupling_included": false, "bare_ionisation_energy_eV": 6.11, "bare_electron_affinity_eV": 3.84}, "film": {"formula": "SrWO4", "space_group": "I4_1/a", "lattice_lengths_A": [5.406, 5.406, 11.843], "face": "(001)", "cells_in_the_ending": 1, "outer_planes_before_relaxing": "O₂, SrW at 1.0 Å, O₂ at 2.0 Å, O₂ at 3.0 Å", "on_the_relaxed_bare_face": "each element's outermost atom lies at a depth of 0.0 Å for O, 1.0 Å for Sr and 1.0 Å for W", "note": "The lattice lengths are the unstrained crystal's, and the bare levels the strained film's.", "hse06_gap_eV": 5.95, "r2scan_rvv10_gap_without_spin_orbit_coupling_eV": 4.91, "spin_orbit_coupling_included": true, "bare_ionisation_energy_eV": 8.3, "bare_electron_affinity_eV": 2.35}, "fit": "1 cell of SrWO₄(001) on 2 of AlP(100), with [010] along [001], in 29.9 Å² and 70 atoms; the film is strained by +1.1% and +1.1% in the plane and −1.3% along its normal", "values": {"valence_offset_eV": -3.69, "conduction_offset_eV": -0.01, "work_of_separation_J_per_m2": 1.55, "shortest_distance_across_A": 1.84, "interface_dipole_eV": -1.5, "alignment": "between types I and II, as the two conduction edges are nearly level"}, "standard_errors": {}, "definitions": {"valence_offset_eV": "The film's valence edge less the substrate's.", "conduction_offset_eV": "The film's conduction edge less the substrate's.", "work_of_separation_J_per_m2": "The energy to part the interface into two relaxed slabs, with the film still strained.", "shortest_distance_across_A": "The shortest distance between an atom of the substrate and one of the film.", "interface_dipole_eV": "How far joining raises the film's levels against the substrate's, from where a common vacuum level puts them."}, "search": ["the learned potential PET-MAD, with D3's dispersion, relaxed 32 placings of 2 pairs of endings, and has a work of separation of 1.57 J/m² for this one", "AlP(100) is made neutral by a partly filled outer plane, and ends, before relaxing and in 2 cells of its face, in Al, P₂ at 1.4 Å, Al₂ at 2.7 Å", "SrWO₄ ends, before relaxing and in one cell of its face, in O₂, SrW at 1.0 Å, O₂ at 2.0 Å, O₂ at 3.0 Å"], "other_endings": ["in the same DFT with AlP ending in P, Al₂ at 1.4 Å, P₂ at 2.7 Å, which ranks 0.50 J/m² behind: valence offset −2.57 eV, conduction offset +1.12 eV, dipole −1.64 eV and work of separation 1.35 J/m², with a bare ionisation energy of 7.37 eV for AlP and O–Al nearest across (its joined cell's furthest atom, of O, moved 1.54 Å; less sure, for states deep in a bare slab's gap and a rearranged joined cell)"], "bonding": "shortest distance across 1.84 Å (O–Al, the film's atom first); contacts within 1.17 times their covalent radii and 0.7 Å of both atoms' shortest: O–Al 6.7 per nm² at 1.84 Å, W–P 3.3 per nm² at 3.06 Å, Sr–P 6.7 per nm² at 3.30–3.40 Å", "structure": {"cell_A": [[3.863, 3.863, 0.0], [-3.863, 3.863, 0.0], [0.0, 0.0, 51.2]], "symbols": "Al P P Al Al P P Al Al P P Al Al P P Al Al P P Al Al P P Al Al P P Al O O Sr W O O O O Sr W O O O O Sr W O O O O Sr W O O O O Sr W O O O O Sr W O O O O Sr W O O", "substrate_atoms": 28, "positions_from_the_learned_potential_A": [[-1.93, 5.8, 6.74], [-1.93, 3.62, 6.72], [1.93, 4.12, 6.72], [-3.86, 3.86, 8.12], [-0.0, 3.86, 8.13], [-0.02, 5.79, 9.52], [0.02, 1.93, 9.52], [-1.93, 5.8, 10.89], [1.93, 5.79, 10.87], [-1.93, 3.86, 12.24], [1.93, 3.86, 12.24], [-3.86, 3.86, 13.61], [0.0, 3.86, 13.61], [0.0, 5.8, 14.98], [0.0, 1.93, 14.98], [1.93, 1.93, 16.34], [-1.93, 1.93, 16.34], [-1.93, 3.86, 17.71], [1.93, 3.86, 17.71], [0.0, 7.72, 19.1], [-0.0, 3.87, 19.08], [0.0, 5.78, 20.43], [0.0, 1.95, 20.42], [1.92, 1.94, 21.82], [-1.92, 1.94, 21.83], [-2.15, 3.86, 23.17], [2.14, 3.87, 23.19], [-0.02, 3.92, 23.91], [1.71, 4.48, 44.48], [-1.71, 3.5, 44.48], [1.93, 2.06, 43.53], [-1.93, 2.06, 43.49], [0.4, 6.23, 42.58], [-0.39, 1.77, 42.58], [1.48, 3.67, 41.6], [-1.47, 4.32, 41.6], [0.0, 0.13, 40.64], [0.0, 3.99, 40.63], [0.34, 5.44, 39.65], [-0.33, 2.54, 39.65], [-2.23, 4.46, 38.68], [2.25, 3.52, 38.68], [-1.93, 2.06, 37.69], [1.94, 2.06, 37.69], [0.47, 2.37, 36.71], [-0.47, 5.62, 36.71], [-2.4, 3.68, 35.76], [2.4, 4.3, 35.75], [0.0, 3.99, 34.77], [0.0, 0.13, 34.77], [0.32, 1.59, 33.78], [-0.3, 6.39, 33.78], [1.63, 4.46, 32.84], [-1.62, 3.52, 32.83], [1.94, 2.06, 31.85], [-1.93, 2.06, 31.85], [0.47, 6.24, 30.86], [-0.47, 1.75, 30.86], [1.49, 3.61, 29.87], [-1.49, 4.38, 29.87], [0.01, 0.13, 28.91], [0.0, 3.99, 28.96], [0.4, 5.41, 27.97], [-0.41, 2.57, 27.97], [-2.36, 4.57, 26.74], [2.41, 3.43, 26.73], [-1.96, 2.06, 26.0], [1.95, 2.07, 25.71], [0.26, 2.56, 25.11], [-0.28, 5.34, 25.06]], "relaxed_positions_A": [[-1.93, 5.8, 6.74], [-1.93, 3.62, 6.72], [1.93, 4.12, 6.72], [-3.86, 3.86, 8.12], [-0.0, 3.86, 8.13], [-0.02, 5.79, 9.52], [0.02, 1.93, 9.52], [-1.93, 5.8, 10.89], [1.93, 5.79, 10.87], [-1.93, 3.86, 12.24], [1.93, 3.86, 12.24], [-3.86, 3.86, 13.61], [0.0, 3.86, 13.61], [0.0, 5.8, 14.98], [0.0, 1.93, 14.98], [1.93, 1.93, 16.34], [-1.93, 1.93, 16.34], [-1.93, 3.86, 17.71], [1.93, 3.86, 17.71], [0.0, 7.73, 19.09], [-0.0, 3.87, 19.07], [0.0, 5.78, 20.45], [-0.0, 1.96, 20.44], [1.93, 1.94, 21.82], [-1.93, 1.95, 21.83], [-2.18, 3.88, 23.21], [2.16, 3.88, 23.22], [-0.01, 3.92, 23.89], [1.71, 4.47, 44.42], [-1.71, 3.49, 44.43], [1.93, 2.05, 43.47], [-1.93, 2.05, 43.43], [0.39, 6.21, 42.52], [-0.39, 1.75, 42.52], [1.47, 3.66, 41.54], [-1.47, 4.3, 41.54], [-0.0, 0.12, 40.58], [-0.0, 3.98, 40.58], [0.34, 5.43, 39.59], [-0.33, 2.53, 39.59], [-2.24, 4.45, 38.62], [2.24, 3.51, 38.62], [-1.93, 2.05, 37.63], [1.93, 2.05, 37.64], [0.47, 2.36, 36.65], [-0.47, 5.6, 36.65], [-2.4, 3.67, 35.7], [2.4, 4.29, 35.7], [0.0, 3.98, 34.71], [0.0, 0.12, 34.71], [0.31, 1.58, 33.73], [-0.3, 6.38, 33.72], [1.63, 4.45, 32.78], [-1.62, 3.51, 32.78], [1.93, 2.05, 31.79], [-1.93, 2.05, 31.79], [0.47, 6.22, 30.81], [-0.47, 1.74, 30.8], [1.49, 3.6, 29.86], [-1.49, 4.35, 29.86], [0.0, 0.12, 28.82], [-0.0, 3.98, 28.93], [0.4, 5.39, 27.94], [-0.41, 2.56, 27.94], [-2.35, 4.54, 26.71], [2.38, 3.4, 26.7], [-1.95, 2.04, 25.94], [1.94, 2.04, 25.66], [0.25, 2.53, 25.08], [-0.27, 5.33, 25.04]], "largest_force_eV_per_A": 0.049}, "notes_on_the_results": {"warnings": ["AlP's bare levels, and so the dipole, are those of its partly filled plane, and may be far from a real surface's. So may the line-up, where the crystals hardly bond.", "Alone, the slab of AlP has rearranged, moving an atom of Al by 1.3 Å. Its bare levels are that slab's, and the work is measured against it."]}, "run_times": ["structure search with the learned potential PET-MAD and D3 (70 atoms): 224 s on 16 vCPUs (AMD EPYC).", "r²SCAN+rVV10 potentials and edges of a bulk crystal in our DFT code, 2 runs (2 to 12 atoms): 6 to 12 s each on 16 vCPUs (AMD EPYC).", "HSE06 band edges of a bulk crystal in our DFT code, 2 runs (2 to 12 atoms): 4 to 15 s each on 16 vCPUs (AMD EPYC, Intel Xeon).", "r²SCAN+rVV10 relaxation of a slab in our DFT code, 5 runs (28 to 70 atoms): 29 to 199 s each on 16 vCPUs (Intel Xeon).", "r²SCAN+rVV10 single point of a slab in our DFT code, 5 runs (28 to 70 atoms): 16 to 76 s each on 16 vCPUs (Intel Xeon)."]}